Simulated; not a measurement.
{"property": "nucleation of a metal on a surface: a small cluster, flat against heaped", "metal": "In", "atoms": 6, "substrate": "Al(111)", "series": ["In clusters on Al(111), by the number of atoms", "Clusters of 6 atoms on Al(111), by the metal", "Clusters of 6 In atoms, by the substrate"], "slab": "The slab was cut from the bulk crystal, and its lowest 32 atoms are held. Its cell has 64 atoms.", "method": "Plane-wave PAW DFT, with a dipole correction, a 3×3 k-mesh and 0.15 eV of Gaussian smearing, from which the energies are extrapolated to none. r²SCAN+rVV10 (cutoff 450 eV) chose the structures. RPBE (420 eV) and PBEsol (420 eV) relaxed those again wherever they give a value, with no wider search. Each of these has its own lattice constant. In the DFT code each final energy had a search for lower electronic states with collinear spins, which doesn't try every magnetic order. There is no spin–orbit, zero-point or thermal term, and no vibrations were calculated. The free atom is in each method's lowest state, which needn't be the real atom's.", "search": "The learned potentials PET-MAD-S v1.6.0 and PET-OMat-S v1.0.0 (with D3) relaxed 220 random, grown and altered starts, and any that split or came within 4.3 Å of its periodic image was dropped. r²SCAN+rVV10 at 450 eV on a 2×2 k-mesh shifted off Γ began to relax 20 of their low structures, and went on with 8, of which 4 had the full settings. A potential also chose some of the relaxations' steps, but every structure here ends on DFT's own forces (at most 0.06 eV/Å, or 0.08 in the other relaxed methods).", "definitions": "A cluster is heaped if an atom sits on top of others, or stands over 1.2 Å above one and clearly further from the slab, so an upright one counts. Any other is called flat, and can be tilted, puckered or even three-dimensional. Either may be a saddle. One under which a bond of the slab has parted counts apart, as reacted. Reactions, alloying and defects weren't searched for. But for their difference, the energies are of the lower of flat and heaped, and a positive binding is a gain.", "known_errors": "This method missed our own marks against measurements. In r²SCAN+rVV10, dimers' binding on metals had a median error of 47% (0.09 eV; always guessing the measured median gives 34%), too strong in 6 of 14, with the right sign in 10 of 11 changes over 0.1 eV. Lone atoms' binding, nearly all on metals, had a median error of 26% (0.53 eV; always guessing the measured median gives 15%), too strong in 21 of 26, with the right sign in 48 of 62 changes over 0.1 eV. Whether the flat cluster of six is the lower gave the observed wetting in 50 of 59 pairs, and wrongly said 'wets' in 9 and 'does not wet' in 0, while guessing that metals alone are wetted gets 50. No nitride, silica or passivated face was among these. A search of twice the effort from another seed, on 25 random pairs of this sort, ended over 0.1 eV lower for 8 of 129 structures and as much higher for 1 (by at most 1.2 eV, or 11% of that one's binding against free atoms). It found 6 forms that the first hadn't, and missed 3. With a denser mesh (and a metal one layer thicker) or a wider sheet, the binding per atom of 12 clusters of four against free atoms moved by at most 0.09 eV (2%). Heaped less flat moved by at most 0.11 eV (10% of its mean size), but for one case whose new search missed the lowest heap, by 2.0 eV.", "doubts": ["Some of these results are doubtful; see the notes after them."], "energies_eV": {"heaped less flat, for the whole cluster (positive if flat is lower)": {"r²SCAN+rVV10": 0.57}, "binding per atom, against lone adatoms": {"r²SCAN+rVV10": 0.27, "RPBE": 0.13, "PBEsol": 0.25}, "binding of the last atom, against a lone adatom": {"r²SCAN+rVV10": 0.44, "RPBE": 0.18, "PBEsol": 0.34}, "binding per atom, against free atoms": {"r²SCAN+rVV10": 2.68, "RPBE": 2.04, "PBEsol": 2.76}, "binding against two clusters, of 4 and 2 atoms": {"r²SCAN+rVV10": 0.52, "RPBE": 0.22, "PBEsol": 0.45}, "binding against two clusters, of 3 and 3 atoms": {"r²SCAN+rVV10": 0.57, "RPBE": 0.24, "PBEsol": 0.48}}, "agreement_on_the_sign": {"binding per atom, against lone adatoms": "all 3 methods agree"}, "changes_of_form": ["In RPBE the heaped cluster became flat.", "In PBEsol the heaped cluster became flat."], "structures_in_r²SCAN+rVV10": {"surface_cell_ang": [[11.28, 0.0], [5.64, 9.77]], "flat": {"shape": "planar", "raised_atoms": 0, "distances_between_neighbours_ang": [3.03, 3.03, 3.04, 3.04, 3.08, 3.09, 3.12], "each_atom's_nearest_in_the_slab_ang": ["Al 2.98, Al 2.98, Al 2.99", "Al 2.89, Al 2.98, Al 3.09", "Al 2.97, Al 2.98, Al 2.99", "Al 2.89, Al 2.99, Al 3.08", "Al 2.89, Al 2.98, Al 3.09", "Al 2.89, Al 2.99, Al 3.08"], "heights_over_the_clean_slab's_highest_atom_but_H_ang": [2.48, 2.47, 2.49, 2.49, 2.47, 2.49], "largest_move_of_a_slab_atom_but_H_ang": 0.08, "atoms'_Hirshfeld_moments_muB": [0.0, 0.0, 0.0, 0.0, 0.0, 0.0], "moment_of_the_cell_muB": 0.0, "work_function_eV": 4.18, "binding_within_the_cluster_lifted_off_and_frozen_eV": 8.65, "binding_of_that_frozen_cluster_to_the_slab_eV": 7.4, "distance_to_its_periodic_image_ang": 5.2, "atoms_from_its_middle_ang": ["In -1.35 -0.78 0.00", "In -2.85 1.86 -0.01", "In 1.35 0.78 0.01", "In 2.85 -1.85 0.01", "In 0.19 -3.40 -0.01", "In -0.18 3.39 0.01"], "nearest_slab_atoms_ang": ["Al -0.02 -4.93 -2.45", "Al -4.28 2.45 -2.45", "Al 0.01 4.92 -2.44", "Al 4.27 -2.45 -2.44", "Al 0.01 0.01 -2.53", "Al -1.42 2.46 -2.55", "Al 1.42 -2.46 -2.55", "Al -1.43 -2.46 -2.47", "Al 1.42 2.46 -2.46", "Al 2.84 0.00 -2.46", "Al -2.84 -0.01 -2.47"]}, "heaped": {"shape": "three-dimensional", "raised_atoms": 1, "distances_between_neighbours_ang": [3.05, 3.09, 3.09, 3.13, 3.14, 3.21, 3.22, 3.22, 3.32, 3.33], "each_atom's_nearest_in_the_slab_ang": ["Al 2.89, Al 2.96, Al 3.07", "Al 2.80, Al 2.99, Al 2.99", "Al 2.80, Al 2.94, Al 3.07", "Al 2.89, Al 2.97, Al 3.07", "Al 2.80, Al 2.94, Al 3.07", "Al 4.16"], "heights_over_the_clean_slab's_highest_atom_but_H_ang": [2.47, 2.36, 2.41, 2.47, 2.41, 4.09], "largest_move_of_a_slab_atom_but_H_ang": 0.1, "atoms'_Hirshfeld_moments_muB": [0.0, 0.0, 0.0, 0.0, 0.0, 0.0], "moment_of_the_cell_muB": 0.0, "work_function_eV": 4.13, "binding_within_the_cluster_lifted_off_and_frozen_eV": 8.5, "binding_of_that_frozen_cluster_to_the_slab_eV": 6.99, "distance_to_its_periodic_image_ang": 5.7, "atoms_from_its_middle_ang": ["In -2.77 -0.84 -0.23", "In 0.00 -2.48 -0.34", "In 1.60 2.07 -0.29", "In 2.77 -0.84 -0.23", "In -1.61 2.07 -0.29", "In 0.00 0.03 1.39"], "nearest_slab_atoms_ang": ["Al -1.42 3.49 -2.70", "Al 1.43 3.49 -2.69", "Al 0.00 -4.02 -2.69", "Al -4.24 -1.49 -2.64", "Al 4.25 -1.49 -2.64", "Al 2.86 0.96 -2.71", "Al -2.85 0.96 -2.71", "Al -1.39 -1.47 -2.78", "Al 1.40 -1.47 -2.78", "Al 0.00 0.97 -2.66"]}}, "lone_adatom": {"binding_against_the_free_atom_eV": {"r²SCAN+rVV10": 2.41, "RPBE": 1.91, "PBEsol": 2.51}, "in_r²SCAN+rVV10": {"each_atom's_nearest_in_the_slab_ang": ["Al 2.88, Al 2.88, Al 2.89"], "heights_over_the_clean_slab's_highest_atom_but_H_ang": [2.28], "largest_move_of_a_slab_atom_but_H_ang": 0.09, "atoms'_Hirshfeld_moments_muB": [0.0], "moment_of_the_cell_muB": 0.0, "work_function_eV": 4.09}}, "free_atom's_unpaired_electrons": {"r²SCAN+rVV10": 1.0, "RPBE": 1.0, "PBEsol": 1.0}, "clean_slab_in_r²SCAN+rVV10": {"work_function_eV": 4.14}, "other_runs": "Those of the lone adatom, the clean slab and the other references are in this pair's record of two atoms, and each smaller cluster's in its own.", "notes_on_the_results": {"doubts": ["With 4 and 6 In a learned potential gave a lower structure that came too near its periodic image, such as an endless chain, so a larger cell may hold a lower and longer shape."]}, "run_times": ["search for a cluster's structures on the learned potential PET-MAD-S v1.6.0 (70 atoms): 453 s on 8 vCPUs (AMD EPYC).", "search for a cluster's structures on the learned potential PET-OMat-S v1.0.0 (70 atoms): 184 s on 8 vCPUs (Intel Xeon).", "r²SCAN+rVV10 points of a first look at a cluster (first steps chosen on PET-MAD-S v1.6.0, corrected to them), in the DFT code, 11 runs (70 atoms): 39 to 103 s each on 8 vCPUs (AMD EPYC, AMD EPYC 9755, Intel Xeon).", "r²SCAN+rVV10 points of a first look at a cluster (first steps chosen on PET-OMat-S v1.0.0, corrected to them), in the DFT code, 9 runs (70 atoms): 37 to 61 s each on 8 vCPUs (AMD EPYC, AMD EPYC 9755, Intel Xeon).", "r²SCAN+rVV10 points that relax a cluster, with the search for lower states (first steps chosen on PET-OMat-S v1.0.0, corrected to them), in the DFT code, 4 runs (70 atoms): 179 to 440 s each on 16 vCPUs (AMD EPYC, Intel Xeon).", "RPBE points that relax a cluster, with the search for lower states (first steps chosen on PET-OMat-S v1.0.0, corrected to them), in the DFT code, 2 runs (70 atoms): 193 to 257 s each on 16 vCPUs (AMD EPYC, Intel Xeon).", "PBEsol points that relax a cluster, with the search for lower states (first steps chosen on PET-OMat-S v1.0.0, corrected to them), in the DFT code, 2 runs (70 atoms): 57 to 239 s each on 16 vCPUs (AMD EPYC, Intel Xeon).", "r²SCAN+rVV10 single points of a cluster lifted off its slab, with the search for lower states, in the DFT code, 2 runs (6 atoms): 200 to 503 s each on 8 vCPUs (AMD EPYC 9755, Intel Xeon)."]}